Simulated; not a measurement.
{"formula": "Hf4IrPd", "space_group": "P4/mcc", "property": "orbital make-up of the electronic states", "method": {"name": "r²SCAN, with Löwdin's projections of the states", "program": "our DFT code", "known_error": "In our tests on 61 crystals, our DFT code and VASP agreed within 0.05 eV on a centre and 1 point on a share nine times in ten, but another choice of orbitals often changes a share by 10 to 60% of itself, and typically moves a centre by 0.1 eV, or by 0.3 for an early metal's d and 0.7 for a metal's p."}, "notes": ["Our DFT code projects the states on free atoms' orbitals, made orthogonal by Löwdin's method, and our own script averages over energy, so counts and shares are approximate.", "A shell's centre is the mean energy of the middle 80% of its filled states, over all its element's atoms, and its marks are the means around their 10% and 90% points. Its count includes its share of the bonds, so a formally empty shell has one too.", "Energies are from the Fermi level, and states are counted down to −12 eV, or −17 for Hf 5d. A shell may have gaps between its marks, so its centre is a mean and needn't be a level. Weight in a distant band can pull a mark far out, and the centre too.", "Densities of states are of both spins, and are converged to about 5%, except beside narrow peaks and in dips. Those at the Fermi level are averaged over about 0.1 eV, so beside a steep edge they take in its tail.", "The rest of the states lies in shells that aren't named, such as most elements' outer s, or in no orbital, as between the atoms. Most metals' empty p shells aren't projected on, so their neighbours' counts and shares take in part of that weight.", "These states are calculated without spin–orbit coupling, which would split Hf 5d and Ir 5d."], "values": {"filled_shells": {"Hf 5d": {"electrons_per_atom": 3.0, "centre_eV": -1.93, "lower_mark_eV": -4.8, "upper_mark_eV": -0.3}, "Ir 5d": {"electrons_per_atom": 7.9, "centre_eV": -3.64, "lower_mark_eV": -5.1, "upper_mark_eV": -1.8}, "Pd 4d": {"electrons_per_atom": 9.1, "centre_eV": -4.13, "lower_mark_eV": -5.2, "upper_mark_eV": -2.7}}, "states_at_the_fermi_level_per_eV_per_atom": 0.95, "mean_states_per_eV_per_atom_in_ranges_from_the_fermi_level": {"−1.5 to 0 eV": 0.88, "−0.3 to 0 eV": 1.03, "0 to 0.3 eV": 0.85, "0 to 1.5 eV": 0.84}, "shares_at_the_fermi_level_percent": {"Hf 5d": 77, "Ir 5d": 7, "Pd 4d": 3, "the rest": 14}, "states_at_the_fermi_level_per_eV_per_atom_of_its_element": {"Hf 5d": 1.1, "Ir 5d": 0.38, "Pd 4d": 0.14}}, "structure": {"cell": {"a": 6.514, "c": 5.565}, "sites": [["Hf", "8m", 0.1592, 0.3298, 0], ["Ir", "2a", 0, 0, 0.25], ["Pd", "2c", 0.5, 0.5, 0.25]], "relaxed_in": "r²SCAN", "starting_structure": "a guess, made by putting other elements into a known structure and scaling its cell"}, "ground_state": {"method": "r²SCAN", "program": "our DFT code", "energy_above_hull_meV_per_atom": 71, "magnetic_order": "none"}, "notes_on_the_results": {"notes": ["Within 1.5 eV of the Fermi level the density of states, per eV and atom and averaged over about 0.1 eV, is highest (1.76) at −0.35 eV. It stays above half of that from −0.62 to −0.12 eV. Within 1.5 eV of the Fermi level it is lowest (0.33) at the lower end of that range."]}, "run_times": {"this_property": ["Our DFT code, r²SCAN single point with density of states (12 atoms, 252 k-points, 1,200-point k-mesh for the density of states): 2.0 min on 16 vCPUs (Intel Xeon)."]}}